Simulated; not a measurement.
{"formula": "RaPb2Br6", "space_group": "P-31m", "property": "orbital make-up of the electronic states", "method": {"name": "r²SCAN+rVV10, with Löwdin's projections of the states", "program": "our DFT code", "known_error": "In our tests on 61 crystals, our DFT code and VASP agreed within 0.05 eV on a centre and 1 point on a share nine times in ten, but another choice of orbitals often changes a share by 10 to 60% of itself, and typically moves a centre by 0.1 eV, or by 0.3 for an early metal's d and 0.7 for a metal's p."}, "notes": ["Our DFT code projects the states on free atoms' orbitals, made orthogonal by Löwdin's method, and our own script averages over energy, so counts and shares are approximate.", "A shell's centre is the mean energy of the middle 80% of its filled states, over all its element's atoms, and its marks are the means around their 10% and 90% points. Its count includes its share of the bonds, so a formally empty shell has one too.", "Energies are from the valence-band top, and states are counted down to −17 eV. A shell may have gaps between its marks, so its centre is a mean and needn't be a level. Weight in a distant band can pull a mark far out, and the centre too.", "The shares of the highest filled and the lowest empty state are means over any states that are degenerate with them. Those within 0.3 eV can differ, since a flatter band nearby can outweigh that state.", "The rest of the states lies in shells that aren't named, such as most elements' outer s, or in no orbital, as between the atoms. Most metals' empty p shells aren't projected on, so their neighbours' counts and shares take in part of that weight.", "The empty d shell of Ra is projected on for the shares, and not for the counts.", "The d shell of Ra is wide enough to take in part of the neighbours' states, so its weight in the filled states can be too high.", "These states are calculated without spin–orbit coupling, which would split Br 4p and Pb 6p.", "The remaining notes are on the crystal's structure and ground state.", "Nearly all the compounds of Ra from which the hull is built are copies of like elements' compounds, so a missing competing phase is likelier than usual.", "Without spin–orbit coupling, the gap in r²SCAN+rVV10 of a halide of Tl or Pb is typically about 10% too narrow.", "With spin–orbit coupling a gap in r²SCAN+rVV10 is usually too narrow, so it needn't be nearer the real one than the gap without."], "structure": {"cell": {"a": 7.696, "c": 7.024}, "sites": [["Ra", "1a", 0, 0, 0], ["Pb", "2d", "1/3", "2/3", 0.5], ["Br", "6k", 0.3619, 0, 0.2515]], "relaxed_in": "r²SCAN+rVV10", "starting_structure": "a guess, made by putting other elements into another crystal's structure, with its cell estimated from like compounds, by learned potentials and a fit to DFT's volumes"}, "values": {"filled_shells": {"Pb 6s": {"electrons_per_atom": 2.0, "centre_eV": -6.18, "lower_mark_eV": -7.6, "upper_mark_eV": -0.3}, "Pb 6p": {"electrons_per_atom": 1.3, "centre_eV": null, "lower_mark_eV": null, "upper_mark_eV": -1.8}, "Br 4p": {"electrons_per_atom": 5.5, "centre_eV": -1.47, "lower_mark_eV": -2.7, "upper_mark_eV": -0.5}}, "shares_within_0.3_eV_of_the_valence_band_top_percent": {"Br 4p": 80, "Pb 6s": 17, "Ra 6d": 2, "the rest": 1}, "shares_within_0.3_eV_of_the_conduction_band_bottom_percent": {"Pb 6p": 70, "Br 4p": 7, "Ra 6d": 1, "the rest": 22}, "shares_of_the_highest_filled_state_percent": {"Br 4p": 81, "Pb 6s": 19}, "shares_of_the_lowest_empty_state_percent": {"Pb 6p": 69, "Br 4p": 4, "the rest": 27}}, "ground_state": {"method": "r²SCAN+rVV10", "program": "our DFT code", "energy_above_hull_meV_per_atom": 79, "magnetic_order": "none"}, "notes_on_the_results": {"notes": ["Part of Pb 6p lies far down, among the s bands, which pull its lower mark down to −13.8 eV, and can pull its centre too, which comes out at −3.69 eV, so neither is given as a value."]}, "run_times": {"this_property": ["Our DFT code, r²SCAN+rVV10 single point with density of states, 2 runs (9 atoms, 4×4×4 k-mesh, 648-point k-mesh for the density of states): 29 to 34 s each on 16 vCPUs (Intel Xeon).", "Of these, the runs added for the analysis of the shells (methods run: r²SCAN+rVV10) used 9.1 vCPU-minutes.", "Of these, the runs added for the analysis of the band edges (methods run: r²SCAN+rVV10) used 7.7 vCPU-minutes.", "A calculation may also rest on runs that weren't added for it."]}}